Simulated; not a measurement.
{"material": "I4/mmm Ba₂ZrS₄(001) on P4₂/mnm MgF₂(110)", "family": "junctions of semiconductors and insulators", "design": {"substrate": "MgF2", "film": "Ba2ZrS4", "fit": 1}, "method": "One abrupt interface between two stoichiometric slabs in vacuum, at 0 K, with the film strained to the substrate. Indices are on the axes of each space group's standard setting. Each crystal was relaxed beforehand in r²SCAN+rVV10 in VASP. The learned potential PET-MAD ranked its faces and endings, and with D3 chose the arrangement, and but for magnetic metals and some other magnets set the film's thinning and inner displacements and each slab's far face, which DFT holds as they are. r²SCAN+rVV10 in our DFT code (PAW, 480 eV, dipole correction) relaxed up to 6 Å on each side of the interface, and the same atoms of each slab alone, for up to three pairs of endings. The values are those of the pair with the highest work of separation less the cost of its two cuts, which is the potential's less what the bare slabs gain in DFT. Band edges are those of the unstrained bulk crystals in HSE06, plus any spin–orbit shift from r²SCAN in VASP, lined up by the atoms' potentials in each slab's middle, and followed to the interface along any field there.", "check_against_measurements": {"summary": "The valence offsets were compared with published measurements on 103 pairs, whatever face was measured, and the conduction offsets on 40, many of them derived from measured gaps. They were 0.91 and 0.93 eV off (root mean square). Half of the valence offsets were within 0.38 eV, but 19 missed by over 1 eV, and the worst by 3.9 eV. Sorted afterwards, those with a face that is said to be made neutral by a partly filled plane, or with a warning of a field, did no better than predicting no change, and those with a gap of over 6 eV were about 1.2 eV off. The work and the dipole are unchecked. About a fifth of the library was added after this comparison: most of its magnets, ordered alloys and semimetals, every crystal of over 24 atoms, and those with Pr, Nd or a noble gas.", "properties": {"valence offset": {"bar": "missed, with a mean error in a change of 0.92 eV, against a bar of 0.35 and 1.76 for predicting no change", "least_change_taken_as_resolved": "0.95 eV"}, "conduction offset": {"bar": "missed, with a mean error in a change of 0.70 eV, against a bar of 0.35 and 1.42 for predicting no change", "least_change_taken_as_resolved": "0.95 eV"}}}, "known_limit": "Our DFT code often warns that a k-mesh, which is shifted off Γ, lacks the crystal's symmetry. For 107 bulk crystals with that warning, the HSE06 gaps were within 0.1 eV of VASP's. Its effect on the slabs is untested.", "warnings": ["Nothing tests how far the two crystals would react in time, or whether this interface could be grown. Other faces, endings or oxygen contents can give very different values."], "substrate": {"formula": "MgF2", "space_group": "P4_2/mnm", "lattice_lengths_A": [4.586, 4.586, 3.027], "face": "(110)", "cells_in_the_ending": 1, "outer_planes_before_relaxing": "F, Mg₂F₂ at 1.3 Å, F at 2.6 Å", "on_the_relaxed_bare_face": "each element's outermost atom lies at a depth of 0.0 Å for F and 1.1 Å for Mg", "hse06_gap_eV": 9.63, "r2scan_rvv10_gap_without_spin_orbit_coupling_eV": 8.14, "spin_orbit_coupling_included": false, "bare_ionisation_energy_eV": 11.38, "bare_electron_affinity_eV": 1.75}, "film": {"formula": "Ba2ZrS4", "space_group": "I4/mmm", "lattice_lengths_A": [4.958, 4.958, 15.764], "face": "(001)", "cells_in_the_ending": 1, "outer_planes_before_relaxing": "S, Ba at 0.3 Å, ZrS₂ at 2.6 Å", "on_the_relaxed_bare_face": "each element's outermost atom lies at a depth of 0.0 Å for S, 0.4 Å for Ba and 2.5 Å for Zr", "note": "The lattice lengths are the unstrained crystal's, and the bare levels the strained film's.", "hse06_gap_eV": 1.36, "r2scan_rvv10_gap_without_spin_orbit_coupling_eV": 0.9, "spin_orbit_coupling_included": true, "bare_ionisation_energy_eV": 4.88, "bare_electron_affinity_eV": 3.52}, "fit": "4 cells of Ba₂ZrS₄(001) on 5 of MgF₂(110), with [1-10] along [1-11], in 98.2 Å² and 264 atoms; the film is strained by +3.4% and −3.5% in the plane and +0.3% along its normal", "values": {"valence_offset_eV": 5.45, "conduction_offset_eV": -2.82, "work_of_separation_J_per_m2": 0.49, "shortest_distance_across_A": 2.54, "interface_dipole_eV": -1.05, "alignment": "straddling (type I), with the lower conduction edge in Ba₂ZrS₄ and the higher valence edge in Ba₂ZrS₄"}, "standard_errors": {}, "definitions": {"valence_offset_eV": "The film's valence edge less the substrate's.", "conduction_offset_eV": "The film's conduction edge less the substrate's.", "work_of_separation_J_per_m2": "The energy to part the interface into two relaxed slabs, with the film still strained.", "shortest_distance_across_A": "The shortest distance between an atom of the substrate and one of the film.", "interface_dipole_eV": "How far joining raises the film's levels against the substrate's, from where a common vacuum level puts them."}, "search": ["the learned potential PET-MAD, with D3's dispersion, relaxed 32 placings, and has a work of separation of 0.54 J/m² for this one", "MgF₂ ends, before relaxing and in one cell of its face, in F, Mg₂F₂ at 1.3 Å, F at 2.6 Å", "Ba₂ZrS₄ ends, before relaxing and in one cell of its face, in S, Ba at 0.3 Å, ZrS₂ at 2.6 Å"], "other_endings": [], "bonding": "shortest distance across 2.54 Å (Ba–F, the film's atom first); contacts within 1.17 times their covalent radii and 0.7 Å of both atoms' shortest: Ba–F 7.1 per nm² at 2.54–3.17 Å, S–Mg 2.0 per nm² at 2.64–2.65 Å, Ba–Mg 1.0 per nm² at 3.84 Å", "structure": {"cell_A": [[3.027, 6.486, 0.0], [-12.107, 6.486, 0.0], [0.0, 0.0, 56.0]], "symbols": "F Mg Mg F F F F Mg Mg F F F F Mg Mg F F F F Mg Mg F F F F Mg Mg F F F F Mg Mg F F F F Mg Mg F F F F Mg Mg F F F F Mg Mg F F F F Mg Mg F F F F Mg Mg F F F F Mg Mg F F F F Mg Mg F F F F Mg Mg F F F F Mg Mg F F F F Mg Mg F F F F Mg Mg F F F F Mg Mg F F F F Mg Mg F F F F Mg Mg F F F F Mg Mg F F F F Mg Mg F F F F Mg Mg F F F F Mg Mg F F F F Mg Mg F F F F Mg Mg F F F F Mg Mg F F F F Mg Mg F F F F Mg Mg F F F F Mg Mg F F F S Ba Zr S S Ba S S Ba Zr S S Ba S S Ba Zr S S Ba S S Ba Zr S S Ba S S Ba Zr S S Ba S S Ba Zr S S Ba S S Ba Zr S S Ba S S Ba Zr S S Ba S S Ba Zr S S Ba S S Ba Zr S S Ba S S Ba Zr S S Ba S S Ba Zr S S Ba S", "substrate_atoms": 180, "positions_from_the_learned_potential_A": [[-9.08, 6.49, 7.21], [-9.08, 9.73, 8.61], [-7.57, 6.49, 8.36], [-7.56, 8.5, 8.41], [-7.56, 10.96, 8.39], [-9.08, 6.48, 9.76], [-9.08, 9.73, 10.52], [-9.08, 6.49, 11.74], [-7.57, 9.73, 11.82], [-7.57, 11.69, 11.77], [-7.57, 7.77, 11.77], [-9.08, 9.73, 13.07], [-9.08, 6.49, 13.75], [-9.08, 9.73, 15.03], [-7.57, 6.49, 15.03], [-7.57, 8.45, 15.03], [-7.57, 11.01, 15.03], [-9.08, 6.49, 16.31], [-9.08, 9.73, 16.99], [-9.08, 6.49, 18.27], [-7.57, 9.73, 18.27], [-7.57, 11.69, 18.27], [-7.57, 7.77, 18.27], [-9.08, 9.73, 19.55], [-9.08, 6.49, 20.24], [-9.08, 9.72, 21.49], [-7.54, 6.49, 21.52], [-7.55, 8.44, 21.53], [-7.58, 11.01, 21.52], [-9.08, 6.48, 22.73], [-9.08, 9.73, 23.44], [-9.08, 6.49, 24.61], [-7.57, 9.73, 24.75], [-7.52, 11.69, 24.75], [-7.61, 7.78, 24.73], [-9.1, 9.67, 25.95], [-6.06, 6.49, 7.21], [-6.05, 9.73, 8.61], [-4.54, 6.49, 8.36], [-4.54, 8.5, 8.41], [-7.56, 4.47, 8.39], [-6.06, 6.48, 9.76], [-6.05, 9.73, 10.52], [-6.05, 6.49, 11.74], [-4.54, 9.73, 11.82], [-7.57, 5.2, 11.77], [-4.54, 7.77, 11.77], [-6.05, 9.73, 13.07], [-6.05, 6.49, 13.75], [-6.05, 9.73, 15.03], [-4.54, 6.49, 15.03], [-4.54, 8.45, 15.03], [-7.57, 4.52, 15.03], [-6.05, 6.49, 16.31], [-6.05, 9.73, 16.99], [-6.05, 6.49, 18.27], [-4.54, 9.73, 18.27], [-7.57, 5.21, 18.27], [-4.54, 7.77, 18.27], [-6.05, 9.73, 19.55], [-6.05, 6.49, 20.24], [-6.05, 9.74, 21.49], [-4.56, 6.49, 21.52], [-4.53, 8.45, 21.55], [-7.54, 4.53, 21.54], [-6.01, 6.47, 22.91], [-6.05, 9.74, 23.44], [-6.09, 6.57, 25.06], [-4.53, 9.79, 24.69], [-7.61, 5.29, 24.8], [-4.5, 7.81, 24.87], [-6.04, 9.78, 25.95], [-3.03, 6.49, 7.21], [-6.05, 3.24, 8.61], [-1.52, 6.49, 8.36], [-1.51, 8.5, 8.41], [-4.54, 4.47, 8.39], [-3.03, 6.48, 9.76], [-6.05, 3.25, 10.52], [-3.03, 6.49, 11.74], [-4.54, 3.24, 11.82], [-4.54, 5.2, 11.77], [-1.51, 7.77, 11.77], [-3.03, 9.73, 13.07], [-3.03, 6.49, 13.75], [-3.03, 9.73, 15.03], [-1.51, 6.49, 15.03], [-1.51, 8.45, 15.03], [-4.54, 4.52, 15.03], [-3.03, 6.49, 16.31], [-3.03, 9.73, 16.99], [-3.03, 6.49, 18.27], [-4.54, 3.24, 18.27], [-4.54, 5.21, 18.27], [-1.51, 7.77, 18.27], [-3.03, 9.73, 19.55], [-3.03, 6.49, 20.24], [-6.04, 3.24, 21.52], [-1.51, 6.49, 21.45], [-1.5, 8.44, 21.55], [-4.53, 4.53, 21.55], [-3.01, 6.48, 22.78], [-5.97, 3.24, 23.51], [-3.01, 6.59, 24.66], [-4.55, 3.28, 24.97], [-4.42, 5.36, 25.18], [-1.46, 7.74, 24.89], [-6.18, 3.61, 25.99], [-0.0, 0.01, 7.21], [0.0, 3.24, 8.61], [-10.6, 6.49, 8.36], [-10.59, 8.5, 8.41], [1.52, 4.47, 8.39], [3.02, 6.48, 9.76], [-0.0, 3.25, 10.52], [-12.11, 6.49, 11.74], [1.51, 3.24, 11.82], [1.51, 5.2, 11.77], [-10.59, 7.77, 11.77], [-0.0, 3.24, 13.07], [0.0, 0.0, 13.75], [-0.0, 3.24, 15.03], [-10.59, 6.49, 15.03], [-10.59, 8.45, 15.03], [1.51, 4.52, 15.03], [0.0, 0.0, 16.31], [-0.0, 3.24, 16.99], [0.0, 0.0, 18.27], [1.51, 3.24, 18.27], [1.51, 5.21, 18.27], [-10.59, 7.77, 18.27], [-0.0, 3.24, 19.55], [0.0, 0.0, 20.24], [-0.02, 3.24, 21.52], [-10.62, 6.48, 21.52], [-10.62, 8.45, 21.55], [1.5, 4.52, 21.54], [2.98, 6.49, 22.9], [-0.08, 3.26, 23.51], [-9.05, 12.89, 25.08], [-10.6, 9.67, 24.68], [1.47, 5.16, 24.88], [-10.55, 7.69, 24.79], [0.14, 2.89, 25.99], [-0.0, 6.49, 7.21], [-3.02, 3.24, 8.61], [1.51, 6.49, 8.36], [-1.51, 2.02, 8.41], [-1.51, 4.47, 8.39], [-0.0, 6.48, 9.76], [-3.03, 3.25, 10.52], [0.0, 6.49, 11.74], [-1.51, 3.24, 11.82], [-1.51, 5.2, 11.77], [-1.51, 1.29, 11.77], [-3.03, 3.24, 13.07], [-0.0, 6.49, 13.75], [-3.03, 3.24, 15.03], [1.51, 6.49, 15.03], [-1.51, 1.96, 15.03], [-1.51, 4.52, 15.03], [-0.0, 6.49, 16.31], [-3.03, 3.24, 16.99], [-0.0, 6.49, 18.27], [-1.51, 3.24, 18.27], [-1.51, 5.21, 18.27], [-1.51, 1.28, 18.27], [-3.03, 3.24, 19.55], [-0.0, 6.49, 20.24], [-3.03, 3.24, 21.57], [1.54, 6.48, 21.52], [-1.53, 1.96, 21.55], [-1.53, 4.53, 21.54], [-0.02, 6.49, 22.77], [-3.02, 3.25, 23.62], [-0.01, 6.39, 24.64], [-1.51, 3.22, 24.98], [-1.56, 5.24, 24.9], [-1.62, 1.14, 25.17], [-3.04, 3.24, 26.22], [-0.8, 4.04, 48.79], [0.72, 7.29, 48.36], [-0.8, 4.05, 46.26], [-0.04, 1.62, 46.23], [-3.07, 3.24, 46.2], [0.71, 7.29, 43.97], [-0.8, 4.05, 43.64], [0.71, 7.29, 40.9], [-0.8, 4.05, 40.56], [0.71, 7.29, 38.32], [-3.07, 3.24, 38.32], [-0.04, 1.62, 38.32], [-0.8, 4.05, 36.07], [0.71, 7.29, 35.73], [-0.8, 4.05, 33.0], [0.72, 7.3, 32.66], [-0.8, 4.12, 30.45], [-1.58, 6.47, 30.74], [1.52, 4.82, 30.53], [0.66, 7.43, 28.27], [-0.73, 4.63, 28.03], [-6.86, 7.29, 48.79], [-5.33, 10.53, 48.36], [-6.85, 7.29, 46.26], [-6.09, 4.86, 46.23], [-9.12, 6.48, 46.2], [-5.34, 10.54, 43.97], [-6.85, 7.29, 43.64], [-5.34, 10.54, 40.9], [-6.85, 7.3, 40.56], [-5.34, 10.54, 38.32], [-9.12, 6.48, 38.32], [-6.1, 4.86, 38.32], [-6.85, 7.29, 36.07], [-5.34, 10.53, 35.73], [-6.85, 7.29, 33.0], [-5.34, 10.54, 32.66], [-6.83, 7.25, 30.3], [-7.64, 9.71, 30.11], [-4.66, 8.23, 30.55], [-5.09, 10.47, 28.19], [-6.65, 6.89, 27.69], [-2.32, 8.91, 48.79], [-3.82, 5.67, 48.36], [-2.31, 8.91, 46.26], [-1.55, 6.48, 46.23], [-4.58, 8.1, 46.2], [-3.83, 5.67, 43.97], [-2.31, 8.91, 43.64], [-3.83, 5.67, 40.9], [-2.31, 8.92, 40.56], [-3.83, 5.67, 38.32], [-4.58, 8.11, 38.32], [-1.56, 6.48, 38.32], [-2.31, 8.92, 36.07], [-3.83, 5.67, 35.73], [-2.31, 8.91, 33.0], [-3.82, 5.67, 32.66], [-2.32, 8.82, 30.44], [-6.0, 4.85, 30.45], [-3.06, 3.2, 30.35], [-3.76, 5.47, 28.25], [-2.4, 8.29, 28.03], [-8.37, 12.15, 48.79], [-9.87, 8.91, 48.36], [-8.37, 12.16, 46.26], [-7.6, 9.72, 46.23], [1.47, 4.86, 46.2], [-9.88, 8.92, 43.97], [-8.37, 12.15, 43.64], [-9.88, 8.91, 40.9], [-8.36, 12.16, 40.56], [-9.88, 8.92, 38.32], [1.47, 4.86, 38.32], [-7.61, 9.73, 38.32], [-8.37, 12.16, 36.07], [-9.88, 8.91, 35.73], [-8.37, 12.16, 33.0], [-9.88, 8.92, 32.66], [-8.38, 12.19, 30.32], [-0.07, 1.64, 30.46], [-9.1, 6.44, 30.3], [-10.15, 9.02, 28.17], [-8.53, 12.57, 27.69]], "relaxed_positions_A": [[-9.08, 6.49, 7.21], [-9.08, 9.73, 8.61], [-7.57, 6.49, 8.36], [-7.56, 8.5, 8.41], [-7.56, 10.96, 8.39], [-9.08, 6.48, 9.76], [-9.08, 9.73, 10.52], [-9.08, 6.49, 11.74], [-7.57, 9.73, 11.82], [-7.57, 11.69, 11.77], [-7.57, 7.77, 11.77], [-9.08, 9.73, 13.07], [-9.08, 6.49, 13.75], [-9.08, 9.73, 15.03], [-7.57, 6.49, 15.03], [-7.57, 8.45, 15.03], [-7.57, 11.01, 15.03], [-9.08, 6.49, 16.31], [-9.08, 9.73, 16.99], [-9.08, 6.49, 18.27], [-7.57, 9.73, 18.27], [-7.57, 11.69, 18.27], [-7.57, 7.77, 18.27], [-9.08, 9.73, 19.55], [-9.08, 6.49, 20.24], [-9.08, 9.72, 21.5], [-7.54, 6.49, 21.54], [-7.56, 8.45, 21.5], [-7.58, 11.01, 21.5], [-9.08, 6.48, 22.74], [-9.08, 9.73, 23.44], [-9.08, 6.49, 24.63], [-7.57, 9.73, 24.77], [-7.53, 11.69, 24.73], [-7.61, 7.78, 24.72], [-9.11, 9.66, 25.95], [-6.06, 6.49, 7.21], [-6.05, 9.73, 8.61], [-4.54, 6.49, 8.36], [-4.54, 8.5, 8.41], [-7.56, 4.47, 8.39], [-6.06, 6.48, 9.76], [-6.05, 9.73, 10.52], [-6.05, 6.49, 11.74], [-4.54, 9.73, 11.82], [-7.57, 5.2, 11.77], [-4.54, 7.77, 11.77], [-6.05, 9.73, 13.07], [-6.05, 6.49, 13.75], [-6.05, 9.73, 15.03], [-4.54, 6.49, 15.03], [-4.54, 8.45, 15.03], [-7.57, 4.52, 15.03], [-6.05, 6.49, 16.31], [-6.05, 9.73, 16.99], [-6.05, 6.49, 18.27], [-4.54, 9.73, 18.27], [-7.57, 5.21, 18.27], [-4.54, 7.77, 18.27], [-6.05, 9.73, 19.55], [-6.05, 6.49, 20.24], [-6.05, 9.74, 21.5], [-4.56, 6.49, 21.54], [-4.53, 8.45, 21.53], [-7.54, 4.52, 21.54], [-6.01, 6.47, 22.9], [-6.05, 9.74, 23.44], [-6.09, 6.57, 25.1], [-4.54, 9.79, 24.69], [-7.61, 5.29, 24.77], [-4.51, 7.81, 24.85], [-6.03, 9.8, 25.95], [-3.03, 6.49, 7.21], [-6.05, 3.24, 8.61], [-1.52, 6.49, 8.36], [-1.51, 8.5, 8.41], [-4.54, 4.47, 8.39], [-3.03, 6.48, 9.76], [-6.05, 3.25, 10.52], [-3.03, 6.49, 11.74], [-4.54, 3.24, 11.82], [-4.54, 5.2, 11.77], [-1.51, 7.77, 11.77], [-3.03, 9.73, 13.07], [-3.03, 6.49, 13.75], [-3.03, 9.73, 15.03], [-1.51, 6.49, 15.03], [-1.51, 8.45, 15.03], [-4.54, 4.52, 15.03], [-3.03, 6.49, 16.31], [-3.03, 9.73, 16.99], [-3.03, 6.49, 18.27], [-4.54, 3.24, 18.27], [-4.54, 5.21, 18.27], [-1.51, 7.77, 18.27], [-3.03, 9.73, 19.55], [-3.03, 6.49, 20.24], [-6.03, 3.25, 21.53], [-1.51, 6.49, 21.47], [-1.5, 8.44, 21.53], [-4.52, 4.53, 21.54], [-3.01, 6.49, 22.78], [-5.97, 3.24, 23.51], [-3.01, 6.58, 24.68], [-4.55, 3.28, 25.0], [-4.43, 5.35, 25.17], [-1.47, 7.74, 24.87], [-6.19, 3.62, 25.99], [-0.0, 0.01, 7.21], [0.0, 3.24, 8.61], [-10.6, 6.49, 8.36], [-10.59, 8.5, 8.41], [1.52, 4.47, 8.39], [3.02, 6.48, 9.76], [-0.0, 3.25, 10.52], [-12.11, 6.49, 11.74], [1.51, 3.24, 11.82], [1.51, 5.2, 11.77], [-10.59, 7.77, 11.77], [0.0, 3.24, 13.07], [0.0, 0.0, 13.75], [0.0, 3.24, 15.03], [-10.59, 6.49, 15.03], [-10.59, 8.45, 15.03], [1.51, 4.52, 15.03], [0.0, 0.0, 16.31], [0.0, 3.24, 16.99], [0.0, 0.0, 18.27], [1.51, 3.24, 18.27], [1.51, 5.21, 18.27], [-10.59, 7.77, 18.27], [0.0, 3.24, 19.55], [0.0, 0.0, 20.24], [-0.02, 3.24, 21.53], [-10.63, 6.48, 21.54], [-10.62, 8.45, 21.54], [1.5, 4.52, 21.53], [2.98, 6.5, 22.9], [-0.09, 3.26, 23.51], [-9.05, 12.89, 25.11], [-10.6, 9.67, 24.68], [1.47, 5.17, 24.86], [-10.56, 7.69, 24.77], [0.14, 2.88, 25.99], [-0.0, 6.49, 7.21], [-3.02, 3.24, 8.61], [1.51, 6.49, 8.36], [-1.51, 2.02, 8.41], [-1.51, 4.47, 8.39], [-0.0, 6.48, 9.76], [-3.03, 3.25, 10.52], [0.0, 6.49, 11.74], [-1.51, 3.24, 11.82], [-1.51, 5.2, 11.77], [-1.51, 1.29, 11.77], [-3.03, 3.24, 13.07], [0.0, 6.49, 13.75], [-3.03, 3.24, 15.03], [1.51, 6.49, 15.03], [-1.51, 1.96, 15.03], [-1.51, 4.52, 15.03], [0.0, 6.49, 16.31], [-3.03, 3.24, 16.99], [0.0, 6.49, 18.27], [-1.51, 3.24, 18.27], [-1.51, 5.21, 18.27], [-1.51, 1.28, 18.27], [-3.03, 3.24, 19.55], [0.0, 6.49, 20.24], [-3.03, 3.24, 21.59], [1.53, 6.48, 21.53], [-1.53, 1.96, 21.54], [-1.53, 4.53, 21.53], [-0.02, 6.49, 22.78], [-3.03, 3.25, 23.62], [-0.02, 6.4, 24.67], [-1.51, 3.22, 25.02], [-1.56, 5.24, 24.89], [-1.63, 1.15, 25.17], [-3.04, 3.24, 26.23], [-0.79, 4.04, 48.82], [0.73, 7.28, 48.39], [-0.79, 4.04, 46.28], [-0.03, 1.61, 46.26], [-3.06, 3.23, 46.23], [0.73, 7.29, 44.0], [-0.79, 4.04, 43.67], [0.72, 7.29, 40.93], [-0.79, 4.05, 40.59], [0.72, 7.29, 38.34], [-3.06, 3.23, 38.34], [-0.03, 1.61, 38.34], [-0.79, 4.04, 36.1], [0.72, 7.28, 35.76], [-0.79, 4.04, 33.02], [0.73, 7.29, 32.69], [-0.79, 4.12, 30.47], [-1.56, 6.47, 30.75], [1.52, 4.82, 30.52], [0.68, 7.43, 28.3], [-0.72, 4.62, 28.03], [-6.85, 7.28, 48.82], [-5.32, 10.53, 48.39], [-6.84, 7.29, 46.28], [-6.08, 4.85, 46.26], [-9.11, 6.47, 46.23], [-5.33, 10.53, 44.0], [-6.84, 7.28, 43.67], [-5.33, 10.53, 40.93], [-6.84, 7.29, 40.59], [-5.33, 10.53, 38.34], [-9.11, 6.48, 38.34], [-6.09, 4.86, 38.34], [-6.84, 7.29, 36.1], [-5.33, 10.53, 35.76], [-6.84, 7.29, 33.02], [-5.33, 10.53, 32.69], [-6.82, 7.25, 30.36], [-7.62, 9.71, 30.16], [-4.64, 8.2, 30.53], [-5.05, 10.44, 28.2], [-6.63, 6.88, 27.68], [-2.31, 8.9, 48.82], [-3.81, 5.66, 48.39], [-2.3, 8.91, 46.28], [-1.54, 6.47, 46.26], [-4.57, 8.09, 46.23], [-3.81, 5.67, 44.0], [-2.3, 8.91, 43.67], [-3.82, 5.67, 40.93], [-2.3, 8.91, 40.59], [-3.82, 5.67, 38.34], [-4.57, 8.1, 38.34], [-1.55, 6.48, 38.34], [-2.3, 8.91, 36.1], [-3.82, 5.66, 35.76], [-2.3, 8.91, 33.02], [-3.81, 5.67, 32.69], [-2.3, 8.82, 30.47], [-6.01, 4.84, 30.48], [-3.05, 3.21, 30.37], [-3.76, 5.48, 28.27], [-2.37, 8.31, 28.03], [-8.36, 12.15, 48.82], [-9.86, 8.91, 48.39], [-8.35, 12.15, 46.28], [-7.59, 9.72, 46.26], [1.48, 4.85, 46.23], [-9.87, 8.91, 44.0], [-8.36, 12.15, 43.67], [-9.87, 8.91, 40.93], [-8.35, 12.15, 40.59], [-9.87, 8.91, 38.34], [1.48, 4.86, 38.34], [-7.6, 9.72, 38.34], [-8.35, 12.15, 36.1], [-9.87, 8.91, 35.76], [-8.36, 12.15, 33.02], [-9.87, 8.91, 32.69], [-8.37, 12.18, 30.38], [-0.06, 1.64, 30.49], [-9.1, 6.45, 30.27], [-10.16, 9.03, 28.18], [-8.55, 12.57, 27.68]], "largest_force_eV_per_A": 0.037}, "run_times": ["structure search with the learned potential PET-MAD and D3 (264 atoms): 533 s on 16 vCPUs (AMD EPYC).", "r²SCAN+rVV10 potentials and edges of a bulk crystal in our DFT code, 2 runs (6 to 7 atoms): 3 to 7 s each on 16 vCPUs (AMD EPYC).", "HSE06 band edges of a bulk crystal in our DFT code, 2 runs (6 to 7 atoms): 5 to 10 s each on 16 vCPUs (AMD EPYC, Intel Xeon).", "r²SCAN+rVV10 relaxation of a slab in our DFT code, 3 runs (84 to 264 atoms): 167 to 1,870 s each on 16 vCPUs (Intel Xeon).", "r²SCAN+rVV10 single point of a slab in our DFT code, 3 runs (84 to 264 atoms): 159 to 572 s each on 16 vCPUs (Intel Xeon)."]}